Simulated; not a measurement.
{"material": "F-43m ZnSe(111)A on Pnma Ca₂Si(001)", "family": "junctions of semiconductors and insulators", "design": {"substrate": "Ca2Si", "film": "ZnSe", "fit": 1}, "method": "One abrupt interface between two stoichiometric slabs in vacuum, at 0 K, with the film strained to the substrate. Indices are on the axes of each space group's standard setting. Each crystal was relaxed beforehand in r²SCAN+rVV10 in VASP. The learned potential PET-MAD ranked its faces and endings, and with D3 chose the arrangement, and but for magnetic metals and some other magnets set the film's thinning and inner displacements and each slab's far face, which DFT holds as they are. r²SCAN+rVV10 in our DFT code (PAW, 480 eV, dipole correction) relaxed up to 6 Å on each side of the interface, and the same atoms of each slab alone, for up to three pairs of endings. The values are those of the pair with the highest work of separation less the cost of its two cuts, which is the potential's less what the bare slabs gain in DFT. Band edges are those of the unstrained bulk crystals in HSE06, plus any spin–orbit shift from r²SCAN in VASP, lined up by the atoms' potentials in each slab's middle, and followed to the interface along any field there.", "check_against_measurements": {"summary": "The valence offsets were compared with published measurements on 103 pairs, whatever face was measured, and the conduction offsets on 40, many of them derived from measured gaps. They were 0.91 and 0.93 eV off (root mean square). Half of the valence offsets were within 0.38 eV, but 19 missed by over 1 eV, and the worst by 3.9 eV. Sorted afterwards, those with a face that is said to be made neutral by a partly filled plane, or with a warning of a field, did no better than predicting no change, and those with a gap of over 6 eV were about 1.2 eV off. The work and the dipole are unchecked. About a fifth of the library was added after this comparison: most of its magnets, ordered alloys and semimetals, every crystal of over 24 atoms, and those with Pr, Nd or a noble gas.", "properties": {"valence offset": {"bar": "missed, with a mean error in a change of 0.92 eV, against a bar of 0.35 and 1.76 for predicting no change", "least_change_taken_as_resolved": "0.95 eV"}, "conduction offset": {"bar": "missed, with a mean error in a change of 0.70 eV, against a bar of 0.35 and 1.42 for predicting no change", "least_change_taken_as_resolved": "0.95 eV"}}}, "known_limit": "Our DFT code often warns that a k-mesh, which is shifted off Γ, lacks the crystal's symmetry. For 107 bulk crystals with that warning, the HSE06 gaps were within 0.1 eV of VASP's. Its effect on the slabs is untested.", "warnings": ["Nothing tests how far the two crystals would react in time, or whether this interface could be grown. Other faces, endings or oxygen contents can give very different values."], "caution": "Some of these results are doubtful; see the notes after them.", "substrate": {"formula": "Ca2Si", "space_group": "Pnma", "lattice_lengths_A": [7.59, 4.809, 8.998], "face": "(001)", "cells_in_the_ending": 1, "outer_planes_before_relaxing": "Ca, CaSi at 0.8 Å, CaSi at 2.4 Å", "on_the_relaxed_bare_face": "each element's outermost atom lies at a depth of 0.0 Å for Ca and 0.6 Å for Si", "hse06_gap_eV": 0.68, "r2scan_rvv10_gap_without_spin_orbit_coupling_eV": 0.5, "spin_orbit_coupling_included": false, "bare_ionisation_energy_eV": 2.78, "bare_electron_affinity_eV": 2.11}, "film": {"formula": "ZnSe", "space_group": "F-43m", "lattice_lengths_A": [5.645, 5.645, 5.645], "face": "(111)A", "cells_in_the_ending": 4, "outer_planes_before_relaxing": "Zn₃, Se₄ at 0.8 Å", "on_the_relaxed_bare_face": "each element's outermost atom lies at a depth of 0.0 Å for Zn and 0.0 Å for Se", "note": "The lattice lengths are the unstrained crystal's, and the bare levels the strained film's.", "hse06_gap_eV": 2.34, "r2scan_rvv10_gap_without_spin_orbit_coupling_eV": 1.87, "spin_orbit_coupling_included": true, "bare_ionisation_energy_eV": 5.52, "bare_electron_affinity_eV": 3.17}, "fit": "8 cells of ZnSe(111)A on 3 of Ca₂Si(001), with [10-1] along [100], in 109.5 Å² and 202 atoms; the film is strained by +4.3% and −4.9% in the plane and +0.3% along its normal", "values": {"valence_offset_eV": -1.39, "conduction_offset_eV": 0.28, "work_of_separation_J_per_m2": 1.29, "shortest_distance_across_A": 2.37, "interface_dipole_eV": 1.35, "alignment": "straddling (type I), with the lower conduction edge in Ca₂Si and the higher valence edge in Ca₂Si"}, "standard_errors": {}, "definitions": {"valence_offset_eV": "The film's valence edge less the substrate's.", "conduction_offset_eV": "The film's conduction edge less the substrate's.", "work_of_separation_J_per_m2": "The energy to part the interface into two relaxed slabs, with the film still strained.", "shortest_distance_across_A": "The shortest distance between an atom of the substrate and one of the film.", "interface_dipole_eV": "How far joining raises the film's levels against the substrate's, from where a common vacuum level puts them."}, "search": ["the learned potential PET-MAD, with D3's dispersion, relaxed 32 placings of 2 pairs of endings, and has a work of separation of 1.41 J/m² for this one", "Ca₂Si ends, before relaxing and in one cell of its face, in Ca, CaSi at 0.8 Å, CaSi at 2.4 Å", "ZnSe(111)A is made neutral by a partly filled outer plane, and ends, before relaxing and in 4 cells of its face, in Zn₃, Se₄ at 0.8 Å"], "other_endings": ["in the same DFT with ZnSe ending in Se, Zn₄ at 2.4 Å, which ranks 0.22 J/m² behind: valence offset −1.87 eV, conduction offset −0.20 eV, dipole +2.36 eV and work of separation 1.19 J/m², with a bare ionisation energy of 7.01 eV for ZnSe and Zn–Si nearest across (its joined cell's furthest atom, of Se, moved 2.28 Å; less sure, for a rearranged joined cell and a rearranged bare slab)"], "bonding": "shortest distance across 2.37 Å (Zn–Si, the film's atom first); contacts within 1.17 times their covalent radii and 0.7 Å of both atoms' shortest: Zn–Si 4.6 per nm² at 2.37–2.63 Å, Se–Ca 11.9 per nm² at 2.85–3.25 Å, Zn–Ca 11.0 per nm² at 2.90–3.24 Å", "structure": {"cell_A": [[0.0, 7.59, 0.0], [-14.427, 0.0, 0.0], [0.0, 0.0, 57.6]], "symbols": "Ca Si Ca Ca Si Ca Ca Si Ca Ca Si Ca Ca Si Ca Ca Si Ca Ca Si Ca Ca Si Ca Ca Si Ca Ca Si Ca Ca Si Ca Ca Si Ca Ca Si Ca Ca Si Ca Ca Si Ca Ca Si Ca Ca Si Ca Ca Si Ca Ca Si Ca Ca Si Ca Ca Si Ca Ca Si Ca Ca Si Ca Ca Si Ca Ca Si Ca Ca Si Ca Ca Si Ca Ca Si Ca Ca Si Ca Ca Si Ca Zn Se Se Se Se Zn Zn Zn Zn Se Se Se Se Zn Zn Zn Zn Se Se Se Se Zn Zn Zn Zn Se Se Se Se Zn Zn Zn Zn Se Se Se Se Zn Zn Zn Zn Se Se Se Se Zn Zn Zn Zn Se Se Se Se Zn Zn Zn Zn Se Se Se Se Zn Zn Zn Zn Se Se Se Se Zn Zn Zn Zn Se Se Se Se Zn Zn Zn Zn Se Se Se Se Zn Zn Zn Zn Se Se Se Se Zn Zn Zn Zn Se Se Se Se Zn Zn Zn Zn Se Se Se Se Zn Zn Zn", "substrate_atoms": 90, "positions_from_the_learned_potential_A": [[-6.01, 3.54, 6.94], [-8.42, 1.94, 7.57], [-8.42, 6.58, 7.58], [-6.01, 1.07, 9.06], [-6.02, 5.68, 9.21], [-8.42, 3.68, 9.96], [-8.41, 7.48, 11.23], [-6.01, 1.92, 11.9], [-6.01, 4.97, 12.16], [-8.42, 2.62, 13.51], [-8.42, 5.67, 13.77], [-6.01, 0.15, 14.44], [-6.01, 3.94, 15.73], [-8.42, 1.87, 16.4], [-8.42, 6.42, 16.66], [-6.01, 1.17, 18.01], [-6.01, 5.72, 18.27], [-8.42, 3.65, 18.94], [-8.42, 7.44, 20.23], [-6.01, 1.92, 20.9], [-6.01, 4.97, 21.16], [-8.42, 2.62, 22.51], [-8.42, 5.67, 22.77], [-5.93, 0.04, 23.5], [-5.99, 3.98, 24.72], [-8.48, 2.07, 26.07], [-8.55, 6.67, 25.69], [-5.81, 1.24, 27.06], [-5.92, 5.93, 26.78], [-8.27, 4.55, 28.28], [-1.2, 3.54, 6.94], [-3.61, 1.94, 7.57], [-3.62, 6.58, 7.58], [-1.2, 1.07, 9.06], [-1.21, 5.68, 9.21], [-3.61, 3.68, 9.96], [-3.6, 7.48, 11.23], [-1.2, 1.92, 11.9], [-1.2, 4.97, 12.16], [-3.61, 2.62, 13.51], [-3.61, 5.67, 13.77], [-1.2, 0.15, 14.44], [-1.2, 3.94, 15.73], [-3.61, 1.87, 16.4], [-3.61, 6.42, 16.66], [-1.2, 1.17, 18.01], [-1.2, 5.72, 18.27], [-3.61, 3.65, 18.94], [-3.61, 7.44, 20.23], [-1.2, 1.92, 20.9], [-1.2, 4.97, 21.16], [-3.61, 2.62, 22.51], [-3.61, 5.67, 22.77], [-1.15, 0.2, 23.43], [-1.13, 3.74, 24.71], [-3.51, 2.0, 25.44], [-3.44, 6.62, 25.53], [-1.47, 0.88, 27.89], [-1.03, 5.57, 27.01], [-3.6, 4.15, 27.7], [-10.82, 3.54, 6.94], [-13.23, 1.94, 7.57], [-13.23, 6.58, 7.58], [-10.82, 1.07, 9.06], [-10.83, 5.68, 9.21], [-13.23, 3.68, 9.96], [-13.22, 7.48, 11.23], [-10.82, 1.92, 11.9], [-10.82, 4.97, 12.16], [-13.22, 2.62, 13.51], [-13.22, 5.67, 13.77], [-10.82, 0.15, 14.44], [-10.82, 3.94, 15.73], [-13.22, 1.87, 16.4], [-13.22, 6.42, 16.66], [-10.82, 1.17, 18.01], [-10.82, 5.72, 18.27], [-13.22, 3.65, 18.94], [-13.22, 7.44, 20.23], [-10.82, 1.92, 20.9], [-10.82, 4.97, 21.16], [-13.22, 2.62, 22.51], [-13.22, 5.67, 22.77], [-10.97, 0.1, 23.47], [-10.88, 3.74, 24.85], [-13.22, 1.81, 25.28], [-13.33, 6.51, 25.43], [-11.13, 0.94, 27.71], [-11.17, 5.64, 26.94], [-13.32, 3.54, 27.7], [-8.91, 4.88, 50.66], [-10.12, 3.02, 49.61], [-13.76, 4.88, 49.91], [-10.11, 6.74, 49.6], [-13.94, 1.08, 49.54], [-1.79, 1.08, 48.28], [-12.59, 6.66, 48.87], [-1.51, 4.88, 48.87], [-12.6, 3.09, 48.86], [-1.64, 1.08, 46.0], [-12.45, 6.77, 46.36], [-1.62, 4.87, 46.36], [-12.44, 2.97, 46.36], [-0.34, 2.97, 45.46], [-11.16, 1.08, 45.46], [-0.34, 6.77, 45.46], [-11.16, 4.87, 45.46], [-0.4, 2.97, 43.02], [-11.22, 1.08, 43.02], [-0.4, 6.77, 43.02], [-11.22, 4.87, 43.02], [-13.56, 4.87, 42.2], [-9.96, 2.97, 42.2], [-13.56, 1.08, 42.2], [-9.96, 6.77, 42.2], [-13.63, 4.87, 39.75], [-10.02, 2.97, 39.75], [-13.63, 1.08, 39.75], [-10.02, 6.77, 39.75], [-12.36, 6.77, 38.93], [-8.75, 4.87, 38.93], [-12.36, 2.97, 38.93], [-8.75, 1.08, 38.93], [-12.43, 6.77, 36.49], [-8.82, 4.87, 36.49], [-12.43, 2.97, 36.49], [-8.82, 1.08, 36.49], [-11.16, 1.08, 35.66], [-0.34, 2.97, 35.66], [-11.16, 4.87, 35.66], [-0.34, 6.77, 35.66], [-11.19, 1.06, 33.15], [-0.2, 2.91, 33.21], [-11.03, 4.91, 33.2], [-0.34, 6.86, 33.18], [-9.91, 2.93, 32.29], [-13.41, 4.94, 32.66], [-9.79, 6.85, 32.33], [-13.43, 1.03, 32.05], [-10.02, 2.91, 29.84], [-13.38, 4.78, 30.25], [-9.39, 6.88, 29.92], [-13.46, 1.06, 29.52], [-13.39, 6.49, 28.34], [-1.28, 5.14, 29.36], [-11.05, 5.21, 29.27], [-1.7, 1.08, 50.66], [-2.9, 6.81, 49.61], [-6.54, 1.08, 49.91], [-2.9, 2.94, 49.6], [-6.73, 4.87, 49.54], [-9.01, 4.87, 48.28], [-5.38, 2.87, 48.87], [-8.72, 1.09, 48.87], [-5.39, 6.88, 48.86], [-8.85, 4.87, 46.0], [-5.23, 2.98, 46.36], [-8.83, 1.08, 46.36], [-5.23, 6.77, 46.36], [-7.55, 6.77, 45.46], [-3.94, 4.87, 45.46], [-7.55, 2.97, 45.46], [-3.94, 1.08, 45.46], [-7.62, 6.77, 43.02], [-4.01, 4.87, 43.02], [-7.62, 2.97, 43.02], [-4.01, 1.08, 43.02], [-6.35, 1.08, 42.2], [-2.74, 6.77, 42.2], [-6.35, 4.87, 42.2], [-2.74, 2.97, 42.2], [-6.42, 1.08, 39.75], [-2.81, 6.77, 39.75], [-6.42, 4.87, 39.75], [-2.81, 2.97, 39.75], [-5.15, 2.97, 38.93], [-1.54, 1.08, 38.93], [-5.15, 6.77, 38.93], [-1.54, 4.87, 38.93], [-5.21, 2.97, 36.49], [-1.61, 1.08, 36.49], [-5.21, 6.77, 36.49], [-1.61, 4.87, 36.49], [-3.94, 4.87, 35.66], [-7.55, 6.77, 35.66], [-3.94, 1.08, 35.66], [-7.55, 2.97, 35.66], [-3.86, 4.87, 33.24], [-7.49, 6.72, 33.25], [-3.93, 1.14, 33.2], [-7.59, 2.94, 33.22], [-2.67, 6.8, 32.39], [-6.29, 1.05, 32.51], [-2.5, 3.0, 32.5], [-6.21, 4.81, 32.54], [-2.82, 6.88, 29.98], [-6.25, 0.9, 29.96], [-2.35, 2.86, 29.98], [-6.08, 4.58, 30.14], [-4.69, 2.67, 30.27], [-8.39, 1.34, 28.59], [-5.08, 6.5, 28.99]], "relaxed_positions_A": [[-6.01, 3.54, 6.94], [-8.42, 1.94, 7.57], [-8.42, 6.58, 7.58], [-6.01, 1.07, 9.06], [-6.02, 5.68, 9.21], [-8.42, 3.68, 9.96], [-8.41, 7.48, 11.23], [-6.01, 1.92, 11.9], [-6.01, 4.97, 12.16], [-8.42, 2.62, 13.51], [-8.42, 5.67, 13.77], [-6.01, 0.15, 14.44], [-6.01, 3.94, 15.73], [-8.42, 1.87, 16.4], [-8.42, 6.42, 16.66], [-6.01, 1.17, 18.01], [-6.01, 5.72, 18.27], [-8.42, 3.65, 18.94], [-8.42, 7.44, 20.23], [-6.01, 1.92, 20.9], [-6.01, 4.97, 21.16], [-8.42, 2.62, 22.51], [-8.42, 5.67, 22.77], [-5.93, 0.04, 23.51], [-5.98, 3.99, 24.73], [-8.48, 2.1, 26.11], [-8.56, 6.69, 25.68], [-5.8, 1.25, 27.06], [-5.92, 5.95, 26.78], [-8.27, 4.55, 28.27], [-1.2, 3.54, 6.94], [-3.61, 1.94, 7.57], [-3.62, 6.58, 7.58], [-1.2, 1.07, 9.06], [-1.21, 5.68, 9.21], [-3.61, 3.68, 9.96], [-3.6, 7.48, 11.23], [-1.2, 1.92, 11.9], [-1.2, 4.97, 12.16], [-3.61, 2.62, 13.51], [-3.61, 5.67, 13.77], [-1.2, 0.15, 14.44], [-1.2, 3.94, 15.73], [-3.61, 1.87, 16.4], [-3.61, 6.42, 16.66], [-1.2, 1.17, 18.01], [-1.2, 5.72, 18.27], [-3.61, 3.65, 18.94], [-3.61, 7.44, 20.23], [-1.2, 1.92, 20.9], [-1.2, 4.97, 21.16], [-3.61, 2.62, 22.51], [-3.61, 5.67, 22.77], [-1.14, 0.21, 23.4], [-1.11, 3.74, 24.71], [-3.5, 2.01, 25.45], [-3.42, 6.62, 25.52], [-1.47, 0.87, 27.89], [-1.03, 5.57, 27.02], [-3.61, 4.15, 27.71], [-10.82, 3.54, 6.94], [-13.23, 1.94, 7.57], [-13.23, 6.58, 7.58], [-10.82, 1.07, 9.06], [-10.83, 5.68, 9.21], [-13.23, 3.68, 9.96], [-13.22, 7.48, 11.23], [-10.82, 1.92, 11.9], [-10.82, 4.97, 12.16], [-13.22, 2.62, 13.51], [-13.22, 5.67, 13.77], [-10.82, 0.15, 14.44], [-10.82, 3.94, 15.73], [-13.22, 1.87, 16.4], [-13.22, 6.42, 16.66], [-10.82, 1.17, 18.01], [-10.82, 5.72, 18.27], [-13.22, 3.65, 18.94], [-13.22, 7.44, 20.23], [-10.82, 1.92, 20.9], [-10.82, 4.97, 21.16], [-13.22, 2.62, 22.51], [-13.22, 5.67, 22.77], [-11.0, 0.1, 23.45], [-10.9, 3.74, 24.86], [-13.21, 1.8, 25.3], [-13.34, 6.5, 25.44], [-11.13, 0.94, 27.73], [-11.17, 5.66, 26.96], [-13.33, 3.54, 27.69], [-8.93, 4.88, 50.67], [-10.14, 3.02, 49.62], [-13.78, 4.88, 49.92], [-10.14, 6.74, 49.61], [-13.97, 1.08, 49.55], [-1.82, 1.08, 48.29], [-12.61, 6.67, 48.88], [-1.53, 4.88, 48.88], [-12.62, 3.09, 48.88], [-1.66, 1.08, 46.01], [-12.47, 6.78, 46.38], [-1.64, 4.88, 46.37], [-12.47, 2.98, 46.38], [-0.36, 2.98, 45.48], [-11.18, 1.08, 45.48], [-0.36, 6.77, 45.48], [-11.18, 4.87, 45.48], [-0.43, 2.98, 43.04], [-11.25, 1.08, 43.04], [-0.43, 6.77, 43.04], [-11.25, 4.88, 43.04], [-13.58, 4.87, 42.21], [-9.98, 2.98, 42.21], [-13.58, 1.08, 42.21], [-9.98, 6.77, 42.21], [-13.65, 4.88, 39.77], [-10.05, 2.98, 39.77], [-13.65, 1.08, 39.77], [-10.05, 6.77, 39.77], [-12.38, 6.77, 38.94], [-8.78, 4.87, 38.94], [-12.38, 2.98, 38.94], [-8.78, 1.08, 38.94], [-12.45, 6.77, 36.5], [-8.84, 4.88, 36.5], [-12.45, 2.98, 36.5], [-8.84, 1.08, 36.5], [-11.18, 1.08, 35.67], [-0.36, 2.98, 35.67], [-11.18, 4.87, 35.67], [-0.36, 6.77, 35.67], [-11.2, 1.07, 33.18], [-0.2, 2.91, 33.24], [-11.04, 4.92, 33.23], [-0.34, 6.86, 33.21], [-9.92, 2.94, 32.31], [-13.42, 4.94, 32.67], [-9.8, 6.86, 32.33], [-13.44, 1.04, 32.04], [-10.0, 2.91, 29.87], [-13.37, 4.76, 30.27], [-9.43, 6.87, 29.94], [-13.46, 1.07, 29.54], [-13.38, 6.48, 28.34], [-1.26, 5.13, 29.37], [-11.06, 5.17, 29.28], [-1.72, 1.09, 50.67], [-2.93, 6.82, 49.62], [-6.57, 1.09, 49.92], [-2.92, 2.95, 49.61], [-6.75, 4.88, 49.55], [-9.03, 4.88, 48.29], [-5.4, 2.87, 48.88], [-8.74, 1.09, 48.88], [-5.41, 6.88, 48.88], [-8.88, 4.88, 46.01], [-5.25, 2.98, 46.38], [-8.85, 1.08, 46.37], [-5.25, 6.77, 46.38], [-7.57, 6.77, 45.48], [-3.97, 4.87, 45.48], [-7.57, 2.98, 45.48], [-3.97, 1.08, 45.48], [-7.64, 6.77, 43.04], [-4.03, 4.88, 43.04], [-7.64, 2.98, 43.04], [-4.03, 1.08, 43.04], [-6.37, 1.08, 42.21], [-2.76, 6.77, 42.21], [-6.37, 4.87, 42.21], [-2.76, 2.98, 42.21], [-6.44, 1.08, 39.77], [-2.83, 6.77, 39.77], [-6.44, 4.88, 39.77], [-2.83, 2.98, 39.77], [-5.17, 2.98, 38.94], [-1.56, 1.08, 38.94], [-5.17, 6.77, 38.94], [-1.56, 4.87, 38.94], [-5.24, 2.98, 36.5], [-1.63, 1.08, 36.5], [-5.24, 6.77, 36.5], [-1.63, 4.88, 36.5], [-3.97, 4.87, 35.67], [-7.57, 6.77, 35.67], [-3.97, 1.08, 35.67], [-7.57, 2.98, 35.67], [-3.86, 4.87, 33.26], [-7.5, 6.72, 33.27], [-3.93, 1.14, 33.23], [-7.6, 2.94, 33.24], [-2.68, 6.81, 32.4], [-6.29, 1.04, 32.51], [-2.5, 3.01, 32.5], [-6.22, 4.81, 32.54], [-2.82, 6.86, 30.0], [-6.24, 0.9, 29.98], [-2.35, 2.86, 30.0], [-6.08, 4.59, 30.14], [-4.69, 2.68, 30.28], [-8.4, 1.35, 28.62], [-5.09, 6.51, 29.0]], "largest_force_eV_per_A": 0.03}, "notes_on_the_results": {"warnings": ["ZnSe's bare levels, and so the dipole, are those of its partly filled plane, and may be far from a real surface's. So may the line-up, where the crystals hardly bond.", "The joined cell has rearranged, moving an atom of Zn in ZnSe by 2.6 Å, and another search could end elsewhere."]}, "run_times": ["structure search with the learned potential PET-MAD and D3 (202 atoms): 520 s on 16 vCPUs (AMD EPYC).", "r²SCAN+rVV10 potentials and edges of a bulk crystal in our DFT code, 2 runs (2 to 12 atoms): 5 to 7 s each on 16 vCPUs (AMD EPYC, Intel Xeon).", "HSE06 band edges of a bulk crystal in our DFT code, 2 runs (2 to 12 atoms): 6 to 19 s each on 16 vCPUs (AMD EPYC, Intel Xeon).", "r²SCAN+rVV10 relaxation of a slab in our DFT code, 5 runs (90 to 202 atoms): 89 to 893 s each on 16 vCPUs (AMD EPYC, Intel Xeon).", "r²SCAN+rVV10 single point of a slab in our DFT code, 2 runs (202 atoms): 311 to 460 s each on 60 vCPUs (AMD EPYC).", "r²SCAN+rVV10 single point of a slab in our DFT code, 3 runs (90 to 112 atoms): 62 to 436 s each on 16 vCPUs (AMD EPYC)."]}